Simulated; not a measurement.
{"subject": "a clean grain boundary", "material": "Si (diamond)", "boundary": "Σ59 (553)[1-10] symmetric tilt boundary", "method": "Plane-wave PAW DFT in our DFT code, at 0 K, without vibrations or spin–orbit coupling. The cell is a periodic bicrystal of 88 atoms, with two equivalent boundaries about 16 Å apart. r²SCAN relaxed its atoms (to 0.01 eV/Å, from a shaken start in place of the program's test for saddles) and its third vector, with the other two held at r²SCAN's bulk lattice. The boundary's energy is the bicrystal's excess over the perfect crystal, on the same k-points in the plane. The work of separation is the energy to part one boundary into two faces in the same repeat, so it has no plastic work and no larger reconstruction. The faces are as the cut leaves them, and may keep part of the boundary. r²SCAN relaxed the faces on a coarser mesh, and their energy is on the bicrystal's. The values in HSE06 and PBEsol are single points on r²SCAN's structures, scaled evenly to each method's own bulk volume. The bicrystal's mesh has 7 k-points (5 in HSE06), a Gaussian smearing of 0.01 eV is extrapolated to none, and the smooth cutoff's middle is 450 eV in r²SCAN, 300 eV in HSE06 and 450 eV in PBEsol. The search for lower electronic states was on for these energies.", "search": "Potentials only proposed the structures. 664 trials, many with annealing, varied the grains' slide and the boundary's number of atoms, in repeats of up to 2 coincidence cells. Most ran on Tersoff's and Kumagai's potentials for silicon, scaled to this lattice, and the learned potential PET-MAD ranked the best. The first two searches, which were independent, ended on the same energy. r²SCAN relaxed 3 candidates, and this is the lowest that ended soundly, or the simplest within 0.003 J/m² plus 0.7% of it. The cut is the weakest that the potential found among 64 flat and wavy ones, with the two weakest compared in r²SCAN.", "lab_check": "Our energies of semiconductors' boundaries have no lab check, as we found no usable measurement in Si or Ge.", "our_tests": "These are of samples from all our crystals. Of 62 boundaries searched again, about three times as long and from other seeds, 4 fell by 3 to 5% in energy and no other by over 1%. In 30, grains 1.7 times as thick changed the energy by 1.3% on average (at most 6.5%), and the excess volume by 0.03 Å (10% of its mean). Relaxing 13 again, with no symmetry and the program's own tolerances and test for saddles, left 12 within 0.5%, while one grain of the other transformed. On six, VASP's r²SCAN was within 3% of our DFT code's in the work of separation, and in the energy within 4%, or 0.003 J/m² for a twin of 0.02.", "doubts": ["Its work of separation is an upper bound, as a larger repeat or a further search may find a weaker cut.", "Some of these results are doubtful; see the notes after them."], "geometry": {"relation": "The upper grain is the lower one turned by 180° about the boundary's normal.", "disorientation_deg": 46.0, "lower_grain's_directions": {"x": "[1-10]", "y": "[3 3 -10]"}, "r²SCAN_lattice_constants_A": [5.444, 5.444, 5.444], "in_series": ["symmetric tilt about [1-10], at 134.0° (the tilt angle, which is 0° on (001))"]}, "boundary_energy_J_m2": {"r²SCAN": 0.441, "HSE06": 0.432, "PBEsol": 0.371}, "work_of_separation_J_m2": {"r²SCAN": 2.89, "HSE06": 2.96, "PBEsol": 2.89}, "agreement": "The methods agree on the sign of the boundary's energy, and span 16% of r²SCAN's value. The methods agree on the sign of the work of separation, and span 2% of r²SCAN's value.", "r²SCAN_plain_faces": {"about": "r²SCAN relaxed the perfect crystal's slab, 14 Å thick or more and in its smallest repeat, at the flat cut on this plane that the potential found weakest. Where the grains' planes differ, it's the mean of their two slabs. The work to those faces is the work of that cleaving less the boundary's energy.", "work_of_cleaving_the_perfect_crystal_J_m2": 3.35, "work_of_separation_to_those_faces_J_m2": 2.91}, "r²SCAN_form": {"about": "A bond joins atoms within 2.95 Å. An atom is disturbed if its nearest shells, of twelve or more atoms, lie, as a root mean square, over a tenth of the shortest bond from their places in either grain. A hole's radius is the distance from its middle to the nearest nucleus. Counts are for one boundary.", "excess_volume_A3_per_A2": 0.17, "repeat_in_coincidence_cells": 1, "repeat's_area_A2": 56.9, "the_boundary's_plane_is": "no mirror or glide plane", "disturbed_atoms_per_nm2": 40.4, "net_bonds_missing_per_nm2": 0.0, "bonds_cut_in_separation_per_nm2": 8.8, "shortest_distances_A": {"bicrystal": {"Si–Si": 2.29}, "bulk": {"Si–Si": 2.36}}, "roomiest_hole's_radius_A": {"bicrystal": 2.72, "bulk": 2.36}}, "r²SCAN_sites": {"about": "The 12 most disturbed of the boundary's unlike sites, and then the bulk's.", "columns": ["element", "height_over_the_boundary_A", "in_each_repeat", "bonds", "shortest_bond_A", "mean_bond_A", "voronoi_volume_A3"], "rows": [["Si", -0.48, 1, 4, 2.35, 2.38, 21.5], ["Si", 1.03, 1, 4, 2.29, 2.35, 19.9], ["Si", -0.39, 1, 4, 2.29, 2.33, 20.1], ["Si", 0.81, 1, 4, 2.34, 2.37, 21.0], ["Si", 0.66, 1, 4, 2.32, 2.35, 20.4], ["Si", -0.59, 1, 4, 2.37, 2.38, 21.1], ["Si", 3.31, 1, 4, 2.34, 2.35, 20.9], ["Si", 1.79, 1, 4, 2.32, 2.35, 20.7], ["Si", 2.66, 1, 4, 2.32, 2.33, 19.7], ["Si", 1.2, 1, 4, 2.36, 2.39, 21.5], ["Si", -1.06, 1, 4, 2.37, 2.39, 21.5], ["Si", -2.84, 1, 4, 2.37, 2.38, 21.9], ["Si", "bulk", null, 4, 2.36, 2.36, 20.2]]}, "band_edges_eV": {"about": "The bicrystal's levels are of its sampled k-points alone, which can miss their extremes by tenths of an eV, and a level within about 0.05 eV of an edge can't be told from it. The grains' edges are the perfect crystal's, aligned by the potentials at the atoms in their middles, and where the grains differ, the edge nearer to midgap is taken, and their offset alone narrows the cell's gap. A level beyond its edge, or a gap wider than the crystal's, comes from that sampling or the thin grains, and means only that no level was found in the gap there.", "r²SCAN": {"gap": 0.81, "the_perfect_crystal's_gap": 0.8, "highest_filled_level_over_the_valence_edge": -0.09, "lowest_empty_level_over_the_conduction_edge": -0.07}, "HSE06": {"gap": 1.19, "the_perfect_crystal's_gap": 1.14, "highest_filled_level_over_the_valence_edge": -0.1, "lowest_empty_level_over_the_conduction_edge": -0.05}, "PBEsol": {"gap": 0.52, "the_perfect_crystal's_gap": 0.49, "highest_filled_level_over_the_valence_edge": -0.08, "lowest_empty_level_over_the_conduction_edge": -0.06}}, "r²SCAN_other_forms": [{"repeat_in_coincidence_cells": 1, "boundary_energy_J_m2": 0.448, "excess_volume_A3_per_A2": 0.06}, {"repeat_in_coincidence_cells": 1, "boundary_energy_J_m2": 0.472, "excess_volume_A3_per_A2": 0.18}], "r²SCAN_structure": {"about": "The relaxed bicrystal, in Cartesian Å. One boundary lies at z = 15.76, and the other at about 0.", "cell": [[3.85, 0.0, 0.0], [1.925, 14.785, 0.0], [0.0, 0.0, 31.523]], "atoms": ["Si 1.92 12.78 0.66", "Si 1.92 5.47 0.81", "Si 3.85 14.11 1.03", "Si 3.85 4.15 1.20", "Si 3.85 8.42 1.79", "Si 1.92 7.21 2.37", "Si 1.92 11.61 2.66", "Si 3.85 10.36 3.06", "Si 3.85 14.68 3.31", "Si 3.85 3.38 3.55", "Si 1.92 13.52 3.98", "Si 1.92 2.11 4.14", "Si 1.92 6.57 4.62", "Si 3.85 5.28 5.03", "Si 3.85 9.77 5.34", "Si 1.92 8.53 5.92", "Si 1.92 13.01 6.21", "Si 1.92 1.61 6.52", "Si 3.85 11.73 6.63", "Si 3.85 0.37 7.14", "Si 3.85 4.81 7.37", "Si 1.92 3.56 7.88", "Si 1.92 8.04 8.24", "Si 3.85 6.77 8.74", "Si 3.85 11.23 8.90", "Si 1.92 14.63 9.43", "Si 1.92 10.03 9.53", "Si 3.85 13.34 9.88", "Si 1.92 3.08 10.20", "Si 3.85 1.82 10.69", "Si 3.85 6.29 11.09", "Si 1.92 5.01 11.59", "Si 1.92 9.57 11.87", "Si 3.85 12.82 12.14", "Si 3.85 8.31 12.39", "Si 1.92 11.69 12.92", "Si 3.85 1.27 12.95", "Si 3.85 14.78 13.35", "Si 1.92 4.44 13.92", "Si 3.85 3.14 14.36", "Si 3.85 7.77 14.70", "Si 1.92 6.46 15.17", "Si 1.92 12.30 15.28", "Si 3.85 13.65 15.37", "Si 3.85 2.01 16.42", "Si 3.85 9.32 16.57", "Si 1.92 0.67 16.79", "Si 1.92 10.63 16.96", "Si 1.92 6.37 17.55", "Si 3.85 7.58 18.13", "Si 3.85 3.18 18.42", "Si 1.92 4.43 18.82", "Si 1.92 0.10 19.07", "Si 1.92 11.40 19.31", "Si 3.85 1.26 19.74", "Si 3.85 12.67 19.90", "Si 3.85 8.22 20.38", "Si 1.92 9.50 20.79", "Si 1.92 5.02 21.10", "Si 3.85 6.25 21.68", "Si 3.85 1.78 21.97", "Si 3.85 13.18 22.28", "Si 1.92 3.06 22.39", "Si 1.92 14.42 22.90", "Si 1.92 9.98 23.13", "Si 3.85 11.22 23.64", "Si 3.85 6.75 24.00", "Si 1.92 8.02 24.50", "Si 1.92 3.56 24.66", "Si 3.85 0.15 25.19", "Si 3.85 4.76 25.30", "Si 1.92 1.44 25.64", "Si 3.85 11.71 25.96", "Si 1.92 12.96 26.45", "Si 1.92 8.49 26.85", "Si 3.85 9.77 27.35", "Si 3.85 5.22 27.63", "Si 1.92 1.97 27.90", "Si 1.92 6.48 28.15", "Si 3.85 3.10 28.68", "Si 1.92 13.52 28.71", "Si 1.92 0.00 29.11", "Si 3.85 10.34 29.68", "Si 1.92 11.64 30.12", "Si 1.92 7.01 30.46", "Si 3.85 8.33 30.93", "Si 3.85 2.48 31.04", "Si 1.92 1.13 31.14"]}, "notes_on_the_results": {"doubts": ["The boundaries' dipoles leave a field in the grains, of about 0.1 V across one, which shifts this cell's levels.", "The grains are distorted even in their middles (an atom's neighbours lie up to 0.18 Å from their places), so the two boundaries interact. ", "Its other forms may differ from it only in their grains' thickness.", "In r²SCAN, HSE06 and PBEsol the cleaved cell is spin-polarised."]}, "run_times": ["search for the boundary's low forms, on Tersoff's potential for silicon (in LAMMPS) and the learned potential PET-MAD: 390 s on 16 vCPUs (Intel Xeon).", "search for the boundary's low forms, on Kumagai's potential for silicon (in LAMMPS) and the learned potential PET-MAD: 372 s on 16 vCPUs (Intel Xeon).", "r²SCAN relaxation of the bulk, in our DFT code (2 atoms): 4 s on 16 vCPUs (AMD EPYC).", "r²SCAN relaxation of one form of the boundary, with single points of it and of the perfect crystal, in our DFT code, 3 runs (84 to 88 atoms): 37 to 130 s each on 16 vCPUs (AMD EPYC, Intel Xeon).", "r²SCAN single points of the bicrystal and the perfect crystal, in our DFT code, 3 runs (84 to 88 atoms): 115 to 300 s each on 16 vCPUs (AMD EPYC, Intel Xeon).", "search for the weakest cut, on the learned potential PET-MAD (88 atoms): 104 s on 16 vCPUs (AMD EPYC).", "r²SCAN relaxation and single point of the cleaved cell, in our DFT code, 3 runs (40 to 88 atoms): 679 to 1,082 s each on 16 vCPUs (AMD EPYC, Intel Xeon).", "HSE06 relaxation of the bulk, in our DFT code (2 atoms): 17 s on 16 vCPUs (AMD EPYC).", "HSE06 single points of the bicrystal and the perfect crystal, in our DFT code (88 atoms): 34 s on one H100.", "HSE06 single point of the cleaved cell, in our DFT code (88 atoms): 23 s on one H100.", "PBEsol relaxation of the bulk, in our DFT code (2 atoms): 4 s on 16 vCPUs (AMD EPYC).", "PBEsol single points of the bicrystal and the perfect crystal, in our DFT code (88 atoms): 52 s on 16 vCPUs (AMD EPYC).", "PBEsol single point of the cleaved cell, in our DFT code (88 atoms): 784 s on 16 vCPUs (Intel Xeon).", "search for the perfect crystal's weakest flat cut, on the learned potential PET-MAD (40 atoms): 26 s on 8 vCPUs (AMD EPYC)."]}